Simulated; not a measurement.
{"material": "R3m NiS(11-20) on P4/nmm SnO(001)", "family": "metals on semiconductors and insulators", "design": {"substrate": "SnO", "film": "NiS", "fit": 1}, "method": "One abrupt interface between two stoichiometric slabs in vacuum, at 0 K, with the film strained to the substrate. Indices are on the axes of each space group's standard setting. Each crystal was relaxed beforehand in r²SCAN+rVV10 in VASP. The learned potential PET-MAD ranked its faces and endings, and with D3 chose the arrangement, and but for magnetic metals and some other magnets set the film's thinning and inner displacements and each slab's far face, which DFT holds as they are. r²SCAN+rVV10 in our DFT code (PAW, 480 eV, dipole correction) relaxed up to 6 Å on each side of the interface, and the same atoms of each slab alone, for up to three pairs of endings. The values are those of the pair with the highest work of separation less the cost of its two cuts, which is the potential's less what the bare slabs gain in DFT. Band edges are those of the unstrained bulk crystals in HSE06, plus any spin–orbit shift from r²SCAN in VASP, lined up by the atoms' potentials in each slab's middle, and followed to the interface along any field there.", "check_against_measurements": {"summary": "The barriers were compared with published measurements on 249 pairs, whatever face was measured and with a pair's two barriers related by its measured gap, and were 0.45 eV off for electrons and 0.53 for holes (root mean square), with the largest misses on wide gaps. Their differences between two substrates under one metal beat predicting none, though for electrons only narrowly without the gaps of over 5 eV, but those between two metals on one substrate didn't: they were 0.44 eV off against 0.38, though 70% of those measured at 0.2 eV or more had the right sign. The works were compared with those of 62 pairs, mostly from liquid drops on ceramics or glass and then raised by 28% (the median by which the solid metals' calculated surface energies exceed their liquids' measured surface tensions), and were 0.76 J/m² too high on average, most of all on nitrides, SiC and diamond, and their differences were worse than predicting none (1.04 against 0.54 J/m²). The dipole is unchecked. Where two metals' barriers were calculated to differ by 0.65 eV or more, the measured difference was typically a third of that, so a ranking of metals is the calculation's, and may not hold in real contacts. The 25 electron barriers that were calculated at 0.6 eV or less, with 1.5 eV or more for holes, were 0.5 eV too low on average. About a fifth of the library was added after this comparison: most of its magnets, ordered alloys and semimetals, every crystal of over 24 atoms, and those with Pr, Nd or a noble gas. Eleven electron barriers with those metals, seven of them Cr's, were then 0.77 eV off, or 0.43 without Cr on BN, which was 2.2 eV too low. Three more were stopped unfinished.", "properties": {"electron barrier": {"bar": "missed, with an error in a change of substrate of 0.63 eV, against a bar of 0.40 and 1.31 for predicting no change", "least_change_taken_as_resolved": "0.65 eV"}, "hole barrier": {"bar": "missed, with an error in a change of substrate of 0.80 eV, against a bar of 0.40 and 1.71 for predicting no change", "least_change_taken_as_resolved": "0.8 eV"}}, "failed": {"a barrier's change between two metals on one substrate": "an error of 0.44 eV, against a bar of 0.40 and 0.38 for predicting no change", "work of separation": "an error in a change of 1.04 J/m², against a bar of 0.45 and 0.54 for predicting no change"}}, "known_limit": "Against measurements of liquid metals on crystals with a gap, this method's works of separation did worse than predicting no change. They are those of ideal, clean faces, and can be many times the measured ones, above all on diamond, SiC and nitrides.", "warnings": ["Nothing tests how far the two crystals would react in time, or whether this interface could be grown. Other faces, endings or oxygen contents can give very different values."], "caution": "Some of these results are doubtful; see the notes after them.", "substrate": {"formula": "SnO", "space_group": "P4/nmm", "lattice_lengths_A": [3.797, 3.797, 4.771], "face": "(001)", "cells_in_the_ending": 1, "outer_planes_before_relaxing": "Sn, O₂ at 1.2 Å, Sn at 2.3 Å", "on_the_relaxed_bare_face": "each element's outermost atom lies at a depth of 0.0 Å for Sn and 1.2 Å for O", "hse06_gap_eV": 0.24, "r2scan_rvv10_gap_without_spin_orbit_coupling_eV": -0.01, "spin_orbit_coupling_included": true, "bare_ionisation_energy_eV": 4.36, "bare_electron_affinity_eV": 4.12}, "film": {"formula": "NiS", "space_group": "R3m", "lattice_lengths_A": [9.471, 9.471, 3.118], "face": "(11-20)", "cells_in_the_ending": 1, "outer_planes_before_relaxing": "Ni, S at 0.3 Å, S at 1.9 Å, Ni at 2.2 Å", "on_the_relaxed_bare_face": "each element's outermost atom lies at a depth of 0.0 Å for S and 0.6 Å for Ni", "note": "The lattice lengths are the unstrained crystal's, and the bare levels the strained film's.", "bare_work_function_eV": 5.79}, "fit": "5 cells of NiS(11-20) on 6 of SnO(001), with [1-105] along [100], in 86.5 Å² and 210 atoms; the film is strained by +3.4% and −1.8% in the plane and −0.5% along its normal", "values": {"electron_barrier_eV": 0.05, "hole_barrier_eV": 0.2, "work_of_separation_J_per_m2": 0.4, "shortest_distance_across_A": 2.45, "interface_dipole_eV": 1.62}, "standard_errors": {"electron_barrier_eV": 0.2, "hole_barrier_eV": 0.2, "interface_dipole_eV": 0.2}, "definitions": {"electron_barrier_eV": "The substrate's conduction edge less the Fermi level.", "hole_barrier_eV": "The Fermi level less the substrate's valence edge.", "work_of_separation_J_per_m2": "The energy to part the interface into two relaxed slabs, with the film still strained.", "shortest_distance_across_A": "The shortest distance between an atom of the substrate and one of the film.", "interface_dipole_eV": "How far joining raises the film's levels against the substrate's, from where a common vacuum level puts them.", "standard_errors": "Rough allowances for tied endings, a field in a slab, charge in r²SCAN's bands or a semimetal's gap on the k-mesh. They aren't statistical, and leave out the method's own error."}, "search": ["the learned potential PET-MAD, with D3's dispersion, relaxed 30 placings of 3 pairs of endings, and has a work of separation of 0.41 J/m² for this one", "SnO ends, before relaxing and in one cell of its face, in Sn, O₂ at 1.2 Å, Sn at 2.3 Å", "NiS ends, before relaxing and in one cell of its face, in Ni, S at 0.3 Å, S at 1.9 Å, Ni at 2.2 Å"], "other_endings": ["in the same DFT with NiS ending in S, Ni at 0.3 Å, NiS at 1.6 Å, Ni at 2.8 Å, which ranks 0.06 J/m² behind: electron barrier −0.01 eV, hole barrier 0.25 eV, dipole +1.57 eV and work of separation 0.40 J/m², with a bare work function of 5.68 eV for NiS and Ni–Sn nearest across (its joined cell's furthest atom, of O, moved 0.33 Å; less sure, for charge in r²SCAN's own bands and a negative barrier)", "in the same DFT with NiS ending in NiS, Ni at 1.2 Å, S at 1.6 Å, which ranks 0.10 J/m² behind: electron barrier 0.12 eV, hole barrier 0.13 eV, dipole +1.20 eV and work of separation 0.31 J/m², with a bare work function of 5.43 eV for NiS and Ni–Sn nearest across (its joined cell's furthest atom, of Sn, moved 0.35 Å; less sure, for charge in r²SCAN's own bands)"], "bonding": "shortest distance across 2.45 Å (Ni–Sn, the film's atom first); contacts within 1.17 times their covalent radii and 0.7 Å of both atoms' shortest: Ni–Sn 4.6 per nm² at 2.45–2.77 Å, S–Sn 3.5 per nm² at 2.73–2.81 Å", "structure": {"cell_A": [[-7.594, 0.0, 0.0], [-3.797, -11.392, 0.0], [0.0, 0.0, 50.4]], "symbols": "Sn O O Sn Sn O O Sn Sn O O Sn Sn O O Sn Sn O O Sn Sn O O Sn Sn O O Sn Sn O O Sn Sn O O Sn Sn O O Sn Sn O O Sn Sn O O Sn Sn O O Sn Sn O O Sn Sn O O Sn Sn O O Sn Sn O O Sn Sn O O Sn Sn O O Sn Sn O O Sn Sn O O Sn Sn O O Sn Sn O O Sn Sn O O Sn Sn O O Sn Sn O O Sn Sn O O Sn Sn O O Sn Sn O O Sn Sn O O Sn Ni S Ni S S Ni Ni S Ni S S Ni Ni S Ni S S Ni Ni S Ni S S Ni Ni S Ni S S Ni Ni S Ni S S Ni Ni S Ni S S Ni Ni S Ni S S Ni Ni S Ni S S Ni Ni S Ni S S Ni Ni S Ni S S Ni Ni S Ni S S Ni Ni S Ni S S Ni Ni S Ni S S Ni Ni S Ni S S Ni", "substrate_atoms": 120, "positions_from_the_learned_potential_A": [[-7.6, -5.69, 6.85], [-7.6, -7.59, 8.01], [-5.7, -5.69, 8.01], [-5.7, -7.59, 9.16], [-7.59, -5.7, 11.75], [-7.59, -7.59, 12.9], [-5.7, -5.7, 12.9], [-5.7, -7.59, 14.06], [-7.59, -5.7, 16.52], [-7.59, -7.59, 17.68], [-5.7, -5.7, 17.68], [-5.7, -7.59, 18.83], [-7.59, -5.7, 21.29], [-7.59, -7.59, 22.45], [-5.7, -5.7, 22.45], [-5.7, -7.59, 23.6], [-7.61, -5.68, 26.28], [-7.56, -7.59, 27.32], [-5.7, -5.73, 27.38], [-5.79, -7.54, 28.49], [-7.6, -1.9, 6.85], [-7.6, -3.79, 8.01], [-5.7, -1.9, 8.01], [-5.7, -3.79, 9.16], [-7.59, -1.9, 11.75], [-7.59, -3.8, 12.9], [-5.7, -1.9, 12.9], [-5.7, -3.8, 14.06], [-7.59, -1.9, 16.52], [-7.59, -3.8, 17.68], [-5.7, -1.9, 17.68], [-5.7, -3.8, 18.83], [-7.59, -1.9, 21.29], [-7.59, -3.8, 22.45], [-5.7, -1.9, 22.45], [-5.7, -3.8, 23.6], [-7.57, -1.93, 26.27], [-7.61, -3.78, 27.51], [-5.67, -1.89, 27.47], [-5.66, -3.8, 28.72], [-3.8, -5.69, 6.85], [-3.8, -7.59, 8.01], [-1.9, -5.69, 8.01], [-9.5, -7.59, 9.16], [-3.8, -5.7, 11.75], [-3.8, -7.59, 12.9], [-1.9, -5.7, 12.9], [-9.49, -7.59, 14.06], [-3.8, -5.7, 16.52], [-3.8, -7.59, 17.68], [-1.9, -5.7, 17.68], [-9.49, -7.59, 18.83], [-3.8, -5.7, 21.29], [-3.8, -7.59, 22.45], [-1.9, -5.7, 22.45], [-9.49, -7.59, 23.6], [-3.78, -5.78, 26.3], [-3.83, -7.62, 27.6], [-9.48, -5.72, 27.52], [-9.45, -7.63, 28.74], [-3.8, -1.9, 6.85], [-3.8, -3.79, 8.01], [-1.9, -1.9, 8.01], [-1.9, -3.79, 9.16], [-3.8, -1.9, 11.75], [-3.8, -3.8, 12.9], [-1.9, -1.9, 12.9], [-1.9, -3.8, 14.06], [-3.8, -1.9, 16.52], [-3.8, -3.8, 17.68], [-1.9, -1.9, 17.68], [-1.9, -3.8, 18.83], [-3.8, -1.9, 21.29], [-3.8, -3.8, 22.45], [-1.9, -1.9, 22.45], [-1.9, -3.8, 23.6], [-3.81, -1.89, 26.23], [-3.77, -3.82, 27.26], [-1.91, -1.94, 27.34], [-1.97, -3.78, 28.39], [-7.6, -9.49, 6.85], [-7.6, -11.39, 8.01], [-5.7, -9.49, 8.01], [-5.7, -11.39, 9.16], [-7.59, -9.49, 11.75], [-3.8, 0.0, 12.9], [-5.7, -9.49, 12.9], [-1.9, 0.0, 14.06], [-7.59, -9.49, 16.52], [-3.8, 0.0, 17.68], [-5.7, -9.49, 17.68], [-1.9, 0.0, 18.83], [-7.59, -9.49, 21.29], [-3.8, 0.0, 22.45], [-5.7, -9.49, 22.45], [-1.9, 0.0, 23.6], [-7.55, -9.51, 26.26], [-3.79, -0.01, 27.46], [-5.72, -9.48, 27.52], [-1.87, -0.02, 28.7], [-3.8, -9.49, 6.85], [-3.8, -11.39, 8.01], [-9.5, -9.49, 8.01], [-9.5, -11.39, 9.16], [-3.8, -9.49, 11.75], [0.0, 0.0, 12.9], [-9.49, -9.49, 12.9], [-5.7, 0.0, 14.06], [-3.8, -9.49, 16.52], [0.0, 0.0, 17.68], [-9.49, -9.49, 17.68], [-5.7, 0.0, 18.83], [-3.8, -9.49, 21.29], [0.0, 0.0, 22.45], [-9.49, -9.49, 22.45], [-5.7, 0.0, 23.6], [-3.83, -9.45, 26.3], [-7.55, -0.0, 27.34], [-9.48, -9.52, 27.32], [-9.5, -11.36, 28.38], [-4.05, -5.23, 42.82], [-4.93, -0.5, 43.55], [-5.39, -2.2, 42.2], [-5.95, -5.64, 41.86], [-6.03, -1.74, 40.18], [-3.05, -4.04, 39.86], [-6.83, -3.23, 38.63], [-4.99, -4.45, 38.63], [-3.02, -4.02, 37.39], [-6.12, -1.78, 37.05], [-5.74, -5.19, 35.51], [-5.68, -2.88, 35.15], [-4.13, -4.34, 33.89], [-5.37, -1.06, 33.92], [-5.66, -2.89, 32.63], [-5.62, -5.21, 32.35], [-6.25, -1.79, 30.79], [-2.45, -4.08, 30.8], [-1.77, -2.95, 42.82], [-6.44, -9.62, 43.55], [-6.91, -11.31, 42.2], [-3.67, -3.36, 41.86], [-7.55, -10.85, 40.18], [-0.77, -1.76, 39.86], [-4.55, -0.95, 38.63], [-2.71, -2.17, 38.63], [-0.75, -1.74, 37.39], [-7.64, -10.89, 37.05], [-3.46, -2.92, 35.48], [-3.43, -0.6, 35.14], [-1.91, -2.06, 33.9], [-6.89, -10.14, 33.96], [-3.34, -0.47, 32.57], [-3.4, -2.8, 32.22], [-7.5, -10.58, 30.75], [-8.21, -2.41, 31.21], [-7.09, -0.67, 42.82], [-4.17, -7.34, 43.55], [-4.63, -9.03, 42.2], [-1.39, -1.08, 41.86], [-5.27, -8.57, 40.18], [-9.88, -10.87, 39.86], [-6.07, -10.06, 38.63], [-4.23, -11.28, 38.63], [-9.86, -10.85, 37.39], [-5.36, -8.62, 37.05], [-1.2, -0.64, 35.5], [-4.92, -9.71, 35.15], [-10.97, -11.21, 33.96], [-4.58, -7.88, 33.93], [-4.8, -9.73, 32.65], [-1.1, -0.62, 32.38], [-4.75, -8.99, 30.59], [-9.5, -11.11, 30.8], [-8.61, -9.78, 42.82], [-1.89, -5.06, 43.55], [-2.35, -6.76, 42.2], [-10.5, -10.19, 41.86], [-2.99, -6.3, 40.18], [-7.61, -8.59, 39.86], [-3.79, -7.78, 38.63], [-9.55, -9.01, 38.63], [-7.58, -8.58, 37.39], [-3.08, -6.34, 37.05], [-10.3, -9.75, 35.51], [-2.64, -7.43, 35.14], [-8.69, -8.89, 33.92], [-2.32, -5.58, 33.93], [-2.56, -7.38, 32.6], [-10.12, -9.76, 32.39], [-3.1, -6.14, 30.78], [-6.81, -8.55, 30.83], [-6.33, -7.5, 42.82], [-7.2, -2.78, 43.55], [-7.67, -4.48, 42.2], [-8.23, -7.91, 41.86], [-8.31, -4.02, 40.18], [-5.33, -6.32, 39.86], [-9.11, -5.51, 38.63], [-7.27, -6.73, 38.63], [-5.3, -6.3, 37.39], [-8.4, -4.06, 37.05], [-8.01, -7.47, 35.5], [-7.96, -5.16, 35.16], [-6.4, -6.64, 33.95], [-7.66, -3.32, 33.93], [-7.9, -5.19, 32.68], [-7.89, -7.44, 32.31], [-7.98, -4.47, 30.62], [-5.07, -6.85, 30.94]], "relaxed_positions_A": [[-7.6, -5.69, 6.85], [-7.6, -7.59, 8.01], [-5.7, -5.69, 8.01], [-5.7, -7.59, 9.16], [-7.59, -5.7, 11.75], [-7.59, -7.59, 12.9], [-5.7, -5.7, 12.9], [-5.7, -7.59, 14.06], [-7.59, -5.7, 16.52], [-7.59, -7.59, 17.68], [-5.7, -5.7, 17.68], [-5.7, -7.59, 18.83], [-7.59, -5.7, 21.29], [-7.59, -7.59, 22.45], [-5.7, -5.7, 22.45], [-5.7, -7.59, 23.6], [-7.6, -5.67, 26.23], [-7.53, -7.59, 27.23], [-5.7, -5.73, 27.34], [-5.79, -7.56, 28.43], [-7.6, -1.9, 6.85], [-7.6, -3.79, 8.01], [-5.7, -1.9, 8.01], [-5.7, -3.79, 9.16], [-7.59, -1.9, 11.75], [-7.59, -3.8, 12.9], [-5.7, -1.9, 12.9], [-5.7, -3.8, 14.06], [-7.59, -1.9, 16.52], [-7.59, -3.8, 17.68], [-5.7, -1.9, 17.68], [-5.7, -3.8, 18.83], [-7.59, -1.9, 21.29], [-7.59, -3.8, 22.45], [-5.7, -1.9, 22.45], [-5.7, -3.8, 23.6], [-7.57, -1.92, 26.2], [-7.61, -3.76, 27.47], [-5.66, -1.88, 27.38], [-5.67, -3.76, 28.68], [-3.8, -5.69, 6.85], [-3.8, -7.59, 8.01], [-1.9, -5.69, 8.01], [-9.5, -7.59, 9.16], [-3.8, -5.7, 11.75], [-3.8, -7.59, 12.9], [-1.9, -5.7, 12.9], [-9.49, -7.59, 14.06], [-3.8, -5.7, 16.52], [-3.8, -7.59, 17.68], [-1.9, -5.7, 17.68], [-9.49, -7.59, 18.83], [-3.8, -5.7, 21.29], [-3.8, -7.59, 22.45], [-1.9, -5.7, 22.45], [-9.49, -7.59, 23.6], [-3.78, -5.77, 26.25], [-3.82, -7.62, 27.54], [-9.47, -5.72, 27.46], [-9.48, -7.62, 28.71], [-3.8, -1.9, 6.85], [-3.8, -3.79, 8.01], [-1.9, -1.9, 8.01], [-1.9, -3.79, 9.16], [-3.8, -1.9, 11.75], [-3.8, -3.8, 12.9], [-1.9, -1.9, 12.9], [-1.9, -3.8, 14.06], [-3.8, -1.9, 16.52], [-3.8, -3.8, 17.68], [-1.9, -1.9, 17.68], [-1.9, -3.8, 18.83], [-3.8, -1.9, 21.29], [-3.8, -3.8, 22.45], [-1.9, -1.9, 22.45], [-1.9, -3.8, 23.6], [-3.8, -1.88, 26.15], [-3.75, -3.81, 27.19], [-1.91, -1.93, 27.27], [-1.97, -3.76, 28.34], [-7.6, -9.49, 6.85], [-7.6, -11.39, 8.01], [-5.7, -9.49, 8.01], [-5.7, -11.39, 9.16], [-7.59, -9.49, 11.75], [-3.8, 0.0, 12.9], [-5.7, -9.49, 12.9], [-1.9, 0.0, 14.06], [-7.59, -9.49, 16.52], [-3.8, 0.0, 17.68], [-5.7, -9.49, 17.68], [-1.9, 0.0, 18.83], [-7.59, -9.49, 21.29], [-3.8, 0.0, 22.45], [-5.7, -9.49, 22.45], [-1.9, 0.0, 23.6], [-7.55, -9.49, 26.16], [-3.77, -0.01, 27.37], [-5.72, -9.47, 27.43], [-1.88, 0.0, 28.62], [-3.8, -9.49, 6.85], [-3.8, -11.39, 8.01], [-9.5, -9.49, 8.01], [-9.5, -11.39, 9.16], [-3.8, -9.49, 11.75], [0.0, 0.0, 12.9], [-9.49, -9.49, 12.9], [-5.7, 0.0, 14.06], [-3.8, -9.49, 16.52], [0.0, 0.0, 17.68], [-9.49, -9.49, 17.68], [-5.7, 0.0, 18.83], [-3.8, -9.49, 21.29], [0.0, 0.0, 22.45], [-9.49, -9.49, 22.45], [-5.7, 0.0, 23.6], [-3.82, -9.45, 26.22], [-7.56, 0.0, 27.25], [-9.48, -9.54, 27.19], [-9.49, -11.33, 28.31], [-4.04, -5.23, 42.78], [-4.91, -0.51, 43.52], [-5.38, -2.2, 42.16], [-5.93, -5.64, 41.83], [-6.02, -1.74, 40.14], [-3.04, -4.04, 39.82], [-6.82, -3.23, 38.6], [-4.98, -4.45, 38.59], [-3.01, -4.02, 37.35], [-6.11, -1.78, 37.02], [-5.73, -5.19, 35.48], [-5.65, -2.88, 35.11], [-4.12, -4.34, 33.84], [-5.34, -1.03, 33.88], [-5.64, -2.87, 32.61], [-5.64, -5.18, 32.29], [-6.33, -1.81, 30.73], [-2.54, -4.09, 30.73], [-1.76, -2.95, 42.78], [-6.43, -9.62, 43.52], [-6.9, -11.32, 42.16], [-3.66, -3.36, 41.83], [-7.54, -10.85, 40.14], [-0.76, -1.76, 39.82], [-4.54, -0.95, 38.6], [-2.7, -2.17, 38.59], [-0.73, -1.74, 37.35], [-7.63, -10.9, 37.02], [-3.44, -2.92, 35.44], [-3.4, -0.59, 35.12], [-1.89, -2.06, 33.89], [-6.87, -10.13, 33.91], [-3.37, -0.5, 32.59], [-3.39, -2.78, 32.17], [-7.54, -10.64, 30.69], [-8.32, -2.42, 31.11], [-7.08, -0.67, 42.78], [-4.15, -7.34, 43.52], [-4.62, -9.04, 42.16], [-1.38, -1.08, 41.83], [-5.26, -8.58, 40.14], [-9.87, -10.88, 39.82], [-6.06, -10.06, 38.6], [-4.22, -11.29, 38.59], [-9.85, -10.86, 37.35], [-5.35, -8.62, 37.02], [-1.18, -0.64, 35.48], [-4.9, -9.71, 35.12], [-10.97, -11.21, 33.93], [-4.54, -7.86, 33.87], [-4.81, -9.73, 32.62], [-1.14, -0.62, 32.33], [-4.8, -9.0, 30.54], [-9.57, -11.13, 30.74], [-8.6, -9.78, 42.78], [-1.88, -5.06, 43.52], [-2.34, -6.76, 42.16], [-10.49, -10.2, 41.83], [-2.98, -6.3, 40.14], [-7.59, -8.6, 39.82], [-3.78, -7.79, 38.6], [-9.53, -9.01, 38.59], [-7.57, -8.58, 37.35], [-3.07, -6.34, 37.02], [-10.28, -9.75, 35.47], [-2.61, -7.42, 35.11], [-8.68, -8.9, 33.89], [-2.29, -5.57, 33.86], [-2.55, -7.42, 32.59], [-10.13, -9.76, 32.33], [-3.14, -6.22, 30.7], [-6.86, -8.57, 30.78], [-6.32, -7.51, 42.78], [-7.19, -2.79, 43.52], [-7.66, -4.48, 42.16], [-8.21, -7.92, 41.83], [-8.3, -4.02, 40.14], [-5.32, -6.32, 39.82], [-9.1, -5.51, 38.6], [-7.26, -6.73, 38.59], [-5.29, -6.3, 37.35], [-8.39, -4.06, 37.02], [-7.99, -7.47, 35.47], [-7.95, -5.15, 35.14], [-6.38, -6.64, 33.91], [-7.63, -3.3, 33.88], [-7.89, -5.2, 32.67], [-7.88, -7.44, 32.28], [-8.06, -4.5, 30.6], [-5.15, -6.87, 30.87]], "largest_force_eV_per_A": 0.055}, "notes_on_the_results": {"warnings": ["r²SCAN all but closes SnO's gap, so its edges are less sure.", "The Fermi level has reached r²SCAN's own conduction band, whose carriers hold it back, so the barriers are less sure. The edges are read just behind the relaxed atoms."]}, "run_times": ["structure search with the learned potential PET-MAD and D3 (210 atoms): 490 s on 16 vCPUs (AMD EPYC).", "r²SCAN+rVV10 potentials and edges of a bulk crystal in our DFT code (4 atoms): 7 s on 16 vCPUs (Intel Xeon).", "HSE06 band edges of a bulk crystal in our DFT code (4 atoms): 8 s on 16 vCPUs (AMD EPYC).", "r²SCAN+rVV10 relaxation of a slab in our DFT code, 7 runs (90 to 210 atoms): 78 to 998 s each on 16 vCPUs (AMD EPYC, Intel Xeon).", "r²SCAN+rVV10 single point of a slab in our DFT code, 4 runs (120 to 210 atoms): 190 to 830 s each on 60 vCPUs (AMD EPYC, Intel Xeon).", "r²SCAN+rVV10 single point of a slab in our DFT code, 3 runs (90 atoms): 175 to 201 s each on 16 vCPUs (Intel Xeon)."]}